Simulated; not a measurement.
{"formula": "Ba2GdBiO6", "space_group": "C2/m", "property": "band gap", "method": {"name": "HSE06, without phonons or spin–orbit coupling, but for the values that name the coupling", "program": "dft", "known_error": "In our tests on 150 semiconductors to which it gave 1 to 4 eV, HSE06 missed the measured gap by 0.3 eV on average, and was up to about 1 eV too narrow in ionic ones."}, "notes": ["Whether the gap is direct is judged in the zone of the magnetic cell, which is twice as large as the crystal's primitive cell and folds its bands.", "That is with the moments along c, and is only an estimate, since a magnet's band edges may be other states in the two methods.", "The remaining notes are on the crystal's structure and ground state.", "r²SCAN can choose the wrong magnetic order, or give one to a crystal that really has none."], "caution": "The crystal's structure or ground state is in some doubt; see the notes after the results.", "values": {"band_gap_eV": 3.59, "gap_type": "indirect", "least_direct_gap_eV": 3.66, "band_gap_with_spin_orbit_eV": 3.6}, "structure": {"cell": {"a": 10.566, "b": 6.105, "c": 6.147, "beta": 125.36}, "sites": [["Ba", "4i", 0.249, 0, 0.7449], ["Gd", "2a", 0, 0, 0], ["Bi", "2d", 0, 0.5, 0.5], ["O", "4i", 0.2597, 0, 0.1996], ["O", "8j", 0.0322, 0.2578, 0.2926]], "relaxed_in": "r²SCAN", "starting_structure": "a guess, made by putting other elements into another crystal's structure, and relaxing or resizing it with learned potentials"}, "ground_state": {"method": "r²SCAN", "program": "dft", "energy_above_hull_meV_per_atom": 0, "band_gap_eV": 2.53, "band_gap_with_spin_orbit_eV": 2.54, "magnetic_order": "antiferromagnetic", "kind_of_order_is_decided_in_this_method": false}, "notes_on_the_results": {"notes": ["The gap with spin–orbit coupling is HSE06's, plus the 0.01 eV that the coupling adds to the gap in r²SCAN on this structure.", "The remaining notes are on the crystal's structure and ground state.", "The magnetic order is undecided, since the lowest states are too close to rank with confidence.", "The gap depends on the order: in r²SCAN and on the same k-points, another state, with a net moment of 7.0 μB per formula unit, has a gap that is 0.24 eV narrower."]}, "run_times": {"this_property": ["HSE06 single point with band energies (20 atoms, 24 k-points, bands at 5 k-points, spin-polarised): 41 s on 16 vCPUs (Intel Xeon)."]}}